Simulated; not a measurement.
{"series": "Adsorption of the compounds MF6 on bare NiSi(010), in the setting Pnma, whose b is the shortest axis", "what_changes": "the central atom M", "about": "These values are gathered from the members' own records, and the series may have further members that aren't given here. A pair of members is compared in the methods that have both. The methods disagree on it if two put it in opposite orders, each by more than any stated margin, and it's otherwise too close to tell if one is within that margin. Signs are counted likewise. A percentage is null where the mean size is within the margin. Agreement between methods doesn't show that they're right.", "quantities": [{"quantity": "adsorption energy, in eV", "methods_and_checks": ["Plane-wave PAW DFT, with one adsorbate in a periodic slab's cell. A learned potential proposed the poses, r²SCAN+rVV10 relaxed the best, and the other functionals took its lowest structure, which they relaxed again on metals and left as it was elsewhere, so another form may be lower in them. Each value is for the lowest structure found in which the adsorbate stays whole, counted from the clean slab and the free adsorbate, and is negative for binding. A member that reacted in every start, or in effect in its lowest structure, is missing. Reactions weren't searched for and no barrier was calculated, so a member with no remark on a lower product may be only metastable too. Members can also differ in their cell, as each one's coverage shows, and unlike surfaces in their slab's thickness and in how fully they're ended."], "members": [{"member": "SF6", "note": "0.9 per nm²; no bond to the surface; counted from a metastable form of the clean slab; the search also met a lower product of a reaction, at -7.09 eV in r²SCAN+rVV10; its class is unchecked against measurements", "r²SCAN+rVV10": -0.26, "rev-vdW-DF2": -0.19}, {"member": "MoF6", "note": "0.9 per nm²; F bonded to the surface's Si at 1.67 Å, with 2 Mo–F bonds much stretched; counted from a metastable form of the clean slab; the search also met a lower product of a reaction, at -3.68 eV in r²SCAN+rVV10; its class is unchecked against measurements; its own record has a doubt", "r²SCAN+rVV10": -3.55, "rev-vdW-DF2": -2.61, "vdW-DF2": -2.72}, {"member": "WF6", "note": "0.9 per nm²; F bonded to the surface's Si at 1.72 Å; counted from a metastable form of the clean slab; the search also met a lower product of a reaction, at -2.31 eV in r²SCAN+rVV10; its class is unchecked against measurements; its own record has a doubt", "r²SCAN+rVV10": -1.64, "rev-vdW-DF2": -1.08, "vdW-DF2": -0.99}], "agreement": {"margin": 0.05, "all methods": {"on_each_member's_sign": {"agree": 3, "disagree": 0}, "on_each_pair's_order": {"agree": 3, "disagree": 0}}, "rev-vdW-DF2 against r²SCAN+rVV10": {"on_each_member's_sign": {"agree": 3, "disagree": 0}, "on_each_pair's_order": {"agree": 3, "disagree": 0}, "mean_difference": 0.523, "mean_absolute_difference_as_percent_of_the_mean_size": 28.8, "mean_absolute_difference_in_changes_between_members_as_percent_of_their_mean_size": 26.4}, "vdW-DF2 against r²SCAN+rVV10": {"on_each_member's_sign": {"agree": 2, "disagree": 0}, "on_each_pair's_order": {"agree": 1, "disagree": 0}, "mean_difference": 0.74, "mean_absolute_difference_as_percent_of_the_mean_size": 28.5, "mean_absolute_difference_in_changes_between_members_as_percent_of_their_mean_size": 9.4}}}]}